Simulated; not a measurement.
{"formula": "LuY15O24", "space_group": "C2", "property": "dielectric response", "method": {"name": "r²SCAN perturbation theory, at 0 K", "program": "dft", "known_error": "In our tests against measurements, in r²SCAN, electronic permittivities of main-group and closed-shell compounds were typically 4% too high (65 crystals), and static ones under 20 were 4% off (85, mostly measured at room temperature)."}, "notes": ["The indices and the reflectance, at normal incidence, hold well below the gap and above the vibrations, and the polarisability is by Clausius and Mossotti's relation. A single permittivity is a mean over directions, and the single index and the reflectance follow from the mean electronic permittivity. The principal indices are listed lowest first, and the birefringence is their spread.", "Tensors have x along a and y in the plane of a and b, and a Born tensor is that of the atom at its site's listed position, with a row for each direction of the field. An element's sites are numbered in the structure's order.", "The listed frequencies are harmonic, at Γ and transverse, with each degenerate set given once. Stability away from Γ wasn't calculated.", "The static permittivity is for a cell that keeps its shape, so it leaves out any part from a piezoelectric strain.", "The remaining notes are on the crystal's structure and ground state.", "The gap in r²SCAN is typically 20 to 30% too narrow, by our tests."], "values": {"static_permittivity": 12.8, "electronic_permittivity": 3.76, "ionic_permittivity": 9.02, "refractive_index": 1.94, "principal_refractive_indices": [1.938, 1.938, 1.939], "birefringence": 0.002, "reflectance_below_the_gap": 0.102, "electronic_polarisability_Å3_per_formula_unit": 68.0, "static_permittivity_tensor": [[12.8, 0, 0], [0, 12.7, 0], [0, 0, 12.8]], "electronic_permittivity_tensor": [[3.76, 0, 0], [0, 3.75, 0], [0, 0, 3.76]], "born_charges_e": [{"site": "Lu", "mean": 3.5, "tensor": [[3.96, 0, -0.15], [0, 3.34, 0], [-0.2, 0, 3.22]]}, {"site": "Y1", "mean": 3.62, "tensor": [[3.32, 0, -0.18], [0, 3.5, 0], [-0.14, 0, 4.05]]}, {"site": "Y2", "mean": 3.62, "tensor": [[4.06, 0, -0.13], [0, 3.48, 0], [-0.18, 0, 3.34]]}, {"site": "Y3", "mean": 3.62, "tensor": [[3.35, 0, -0.19], [0, 3.47, 0], [-0.15, 0, 4.05]]}, {"site": "Y4", "mean": 3.77, "tensor": [[4.2, -0.03, -0.04], [0.03, 3.78, 0.64], [-0.01, 0.64, 3.34]]}, {"site": "Y5", "mean": 3.77, "tensor": [[3.33, -0.61, 0.01], [-0.61, 3.77, -0.02], [-0.02, 0.02, 4.19]]}, {"site": "Y6", "mean": 3.62, "tensor": [[3.53, 0.23, -0.03], [0.25, 3.85, -0.27], [-0.03, -0.24, 3.5]]}, {"site": "Y7", "mean": 3.62, "tensor": [[3.51, -0.25, -0.03], [-0.27, 3.84, 0.26], [-0.03, 0.23, 3.52]]}, {"site": "Y8", "mean": 3.62, "tensor": [[3.66, 0.28, 0.2], [0.25, 3.54, 0.26], [0.21, 0.28, 3.68]]}, {"site": "Y9", "mean": 3.63, "tensor": [[3.67, 0.26, 0.19], [0.23, 3.54, 0.24], [0.19, 0.27, 3.66]]}, {"site": "O1", "mean": -2.41, "tensor": [[-2.36, 0.37, -0.04], [0.25, -2.66, 0.01], [0, -0.03, -2.22]]}, {"site": "O2", "mean": -2.44, "tensor": [[-2.28, 0.02, 0], [-0.01, -2.68, -0.24], [-0.03, -0.34, -2.36]]}, {"site": "O3", "mean": -2.44, "tensor": [[-2.28, -0.03, -0.01], [0.01, -2.68, 0.25], [-0.04, 0.34, -2.35]]}, {"site": "O4", "mean": -2.44, "tensor": [[-2.36, -0.34, -0.04], [-0.24, -2.68, -0.01], [-0.01, 0.02, -2.28]]}, {"site": "O5", "mean": -2.42, "tensor": [[-2.27, 0.1, -0.14], [0.13, -2.25, 0.2], [-0.18, 0.1, -2.73]]}, {"site": "O6", "mean": -2.44, "tensor": [[-2.31, -0.1, -0.15], [-0.14, -2.29, -0.22], [-0.19, -0.13, -2.71]]}, {"site": "O7", "mean": -2.44, "tensor": [[-2.71, 0.13, -0.19], [0.22, -2.3, 0.14], [-0.15, 0.1, -2.31]]}, {"site": "O8", "mean": -2.44, "tensor": [[-2.73, -0.13, -0.19], [-0.22, -2.29, -0.15], [-0.14, -0.1, -2.31]]}, {"site": "O9", "mean": -2.44, "tensor": [[-2.28, 0.07, 0.14], [0.11, -2.34, -0.17], [0.24, -0.16, -2.69]]}, {"site": "O10", "mean": -2.44, "tensor": [[-2.28, -0.08, 0.15], [-0.14, -2.34, 0.17], [0.24, 0.16, -2.7]]}, {"site": "O11", "mean": -2.44, "tensor": [[-2.69, -0.17, 0.24], [-0.17, -2.35, 0.15], [0.15, 0.09, -2.28]]}, {"site": "O12", "mean": -2.44, "tensor": [[-2.7, 0.17, 0.24], [0.17, -2.34, -0.15], [0.15, -0.09, -2.26]]}], "infrared_active_frequencies_cm-1": [108, 110, 115, 117, 118, 120, 125, 128, 129, 131, 133, 135, 151, 153, 153, 155, 160, 165, 168, 168, 172, 177, 179, 180, 181, 188, 188, 193, 194, 194, 221, 224, 231, 232, 234, 236, 236, 237, 239, 239, 240, 241, 285, 292, 292, 294, 295, 295, 308, 311, 313, 314, 315, 316, 318, 319, 321, 322, 324, 325, 327, 328, 328, 346, 346, 347, 348, 348, 348, 353, 355, 357, 361, 361, 363, 373, 378, 378, 378, 380, 390, 393, 394, 396, 396, 408, 410, 410, 422, 433, 433, 434, 438, 452, 453, 455, 462, 464, 464, 479, 480, 482, 512, 528, 531, 531, 556, 557, 558, 564, 569, 571, 585, 586, 592, 593, 594], "permittivity_that_each_adds": [0.0, 0.01, 0.0, 0.01, 0.0, 0.01, 0.0, 0.0, 0.0, 0.0, 0.0, 0.0, 0.0, 0.0, 0.0, 0.0, 0.01, 0.02, 0.01, 0.01, 0.02, 0.02, 0.03, 0.0, 0.0, 0.01, 0.01, 0.0, 0.0, 0.0, 0.0, 0.0, 0.0, 0.01, 0.01, 0.03, 0.02, 0.06, 0.05, 0.0, 0.01, 0.0, 0.99, 1.23, 1.02, 0.04, 0.27, 0.16, 0.03, 0.03, 0.0, 0.01, 0.08, 0.26, 0.2, 0.13, 0.12, 0.01, 0.34, 0.0, 0.24, 0.44, 0.19, 0.01, 0.01, 0.0, 0.01, 0.0, 0.0, 0.02, 0.01, 0.0, 0.82, 0.88, 0.88, 0.01, 0.0, 0.0, 0.0, 0.0, 0.01, 0.0, 0.0, 0.0, 0.0, 0.02, 0.01, 0.02, 0.0, 0.0, 0.0, 0.0, 0.0, 0.01, 0.01, 0.02, 0.0, 0.0, 0.0, 0.0, 0.0, 0.0, 0.0, 0.0, 0.0, 0.0, 0.03, 0.03, 0.04, 0.0, 0.0, 0.0, 0.0, 0.0, 0.0, 0.0, 0.0], "other_optical_frequencies_cm-1": [], "highest_polar_longitudinal_frequency_cm-1": 621}, "structure": {"cell": {"a": 14.973, "b": 10.594, "c": 10.593, "beta": 134.95}, "sites": [["Lu", "2a", 0, 0.0005, 0], ["Y", "2a", 0, 0.4996, 0], ["Y", "2b", 0, 0.4345, 0.5], ["Y", "2b", 0, 0.9348, 0.5], ["Y", "4c", 0.0001, 0.2166, 0.2495], ["Y", "4c", 0.0008, 0.7181, 0.25], ["Y", "4c", 0.2169, 0.9677, 0.9676], ["Y", "4c", 0.218, 0.467, 0.4684], ["Y", "4c", 0.2496, 0.2166, 0.2816], ["Y", "4c", 0.2494, 0.7179, 0.2168], ["O", "4c", 0.0964, 0.8492, 0.9893], ["O", "4c", 0.0985, 0.0874, 0.7078], ["O", "4c", 0.0985, 0.3469, 0.2077], ["O", "4c", 0.0985, 0.5874, 0.4892], ["O", "4c", 0.1284, 0.0741, 0.2777], ["O", "4c", 0.1302, 0.358, 0.7821], ["O", "4c", 0.1298, 0.5773, 0.9779], ["O", "4c", 0.1301, 0.858, 0.479], ["O", "4c", 0.139, 0.1182, 0.0201], ["O", "4c", 0.1407, 0.315, 0.5203], ["O", "4c", 0.1413, 0.6185, 0.2615], ["O", "4c", 0.1411, 0.8153, 0.7622]], "relaxed_in": "r²SCAN", "starting_structure": "a guess, made by putting other elements into another crystal's structure, and relaxing or resizing it with learned potentials"}, "ground_state": {"method": "r²SCAN", "program": "dft", "energy_above_hull_meV_per_atom": 1, "magnetic_order": "none"}, "notes_on_the_results": {"notes": ["Of the 9.02 that the ions add to the mean permittivity, 1.23 comes from the vibration at 292 cm⁻¹ (kinetic energy 78% O and 22% Y), 1.02 from that at 292 cm⁻¹ (71% O and 29% Y) and 0.99 from that at 285 cm⁻¹ (67% O and 30% Y). The polar vibrations' mean frequency, weighted by what each adds and taken over inverse squares, is 313 cm⁻¹.", "The lowest optical vibration's kinetic energy is 75% Y and 18% Lu, and the highest one's 96% O."]}, "run_times": {"this_property": ["r²SCAN DFPT Γ-point phonons, permittivity and Born charges with their ground state (40 atoms, 24 k-points, further k-points of its own for the field's response): 7.2 min on 16 vCPUs (Intel Xeon)."]}}